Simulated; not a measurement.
{"material": "Fm-3m Rh(100) on R-3m Ba₂NF(10-14)", "family": "metals on semiconductors and insulators", "design": {"substrate": "Ba2NF", "film": "Rh", "fit": 1}, "method": "One abrupt interface between two stoichiometric slabs in vacuum, at 0 K, with the film strained to the substrate. Indices are on the axes of each space group's standard setting. Each crystal was relaxed beforehand in r²SCAN+rVV10 in VASP. The learned potential PET-MAD ranked its faces and endings, and with D3 chose the arrangement, and but for magnetic metals and some other magnets set the film's thinning and inner displacements and each slab's far face, which DFT holds as they are. r²SCAN+rVV10 in our DFT code (PAW, 480 eV, dipole correction) relaxed up to 6 Å on each side of the interface, and the same atoms of each slab alone, for up to three pairs of endings. The values are those of the pair with the highest work of separation less the cost of its two cuts, which is the potential's less what the bare slabs gain in DFT. Band edges are those of the unstrained bulk crystals in HSE06, plus any spin–orbit shift from r²SCAN in VASP, lined up by the atoms' potentials in each slab's middle, and followed to the interface along any field there.", "check_against_measurements": {"summary": "The barriers were compared with published measurements on 249 pairs, whatever face was measured and with a pair's two barriers related by its measured gap, and were 0.45 eV off for electrons and 0.53 for holes (root mean square), with the largest misses on wide gaps. Their differences between two substrates under one metal beat predicting none, though for electrons only narrowly without the gaps of over 5 eV, but those between two metals on one substrate didn't: they were 0.44 eV off against 0.38, though 70% of those measured at 0.2 eV or more had the right sign. The works were compared with those of 62 pairs, mostly from liquid drops on ceramics or glass and then raised by 28% (the median by which the solid metals' calculated surface energies exceed their liquids' measured surface tensions), and were 0.76 J/m² too high on average, most of all on nitrides, SiC and diamond, and their differences were worse than predicting none (1.04 against 0.54 J/m²). The dipole is unchecked. Where two metals' barriers were calculated to differ by 0.65 eV or more, the measured difference was typically a third of that, so a ranking of metals is the calculation's, and may not hold in real contacts. The 25 electron barriers that were calculated at 0.6 eV or less, with 1.5 eV or more for holes, were 0.5 eV too low on average. About a fifth of the library was added after this comparison: most of its magnets, ordered alloys and semimetals, every crystal of over 24 atoms, and those with Pr, Nd or a noble gas. Eleven electron barriers with those metals, seven of them Cr's, were then 0.77 eV off, or 0.43 without Cr on BN, which was 2.2 eV too low. Three more were stopped unfinished.", "properties": {"electron barrier": {"bar": "missed, with an error in a change of substrate of 0.63 eV, against a bar of 0.40 and 1.31 for predicting no change", "least_change_taken_as_resolved": "0.65 eV"}, "hole barrier": {"bar": "missed, with an error in a change of substrate of 0.80 eV, against a bar of 0.40 and 1.71 for predicting no change", "least_change_taken_as_resolved": "0.8 eV"}}, "failed": {"a barrier's change between two metals on one substrate": "an error of 0.44 eV, against a bar of 0.40 and 0.38 for predicting no change", "work of separation": "an error in a change of 1.04 J/m², against a bar of 0.45 and 0.54 for predicting no change"}}, "known_limit": "Against measurements of liquid metals on crystals with a gap, this method's works of separation did worse than predicting no change. They are those of ideal, clean faces, and can be many times the measured ones, above all on diamond, SiC and nitrides. Our DFT code often warns that a k-mesh, which is shifted off Γ, lacks the crystal's symmetry. For 107 bulk crystals with that warning, the HSE06 gaps were within 0.1 eV of VASP's. Its effect on the slabs is untested.", "warnings": ["Nothing tests how far the two crystals would react in time, or whether this interface could be grown. Other faces, endings or oxygen contents can give very different values."], "caution": "Some of these results are doubtful; see the notes after them.", "substrate": {"formula": "Ba2NF", "space_group": "R-3m", "lattice_lengths_A": [3.977, 3.977, 19.709], "face": "(10-14)", "cells_in_the_ending": 1, "outer_planes_before_relaxing": "Ba₂NF, Ba₂NF at 2.9 Å", "on_the_relaxed_bare_face": "each element's outermost atom lies at a depth of 0.0 Å for Ba, 0.2 Å for F and 0.4 Å for N", "hse06_gap_eV": 1.84, "r2scan_rvv10_gap_without_spin_orbit_coupling_eV": 1.1, "spin_orbit_coupling_included": true, "bare_ionisation_energy_eV": 2.83, "bare_electron_affinity_eV": 0.99}, "film": {"formula": "Rh", "space_group": "Fm-3m", "lattice_lengths_A": [3.795, 3.795, 3.795], "face": "(100)", "cells_in_the_ending": 1, "outer_planes_before_relaxing": "Rh, Rh at 1.9 Å", "note": "The lattice lengths are the unstrained crystal's, and the bare levels the strained film's.", "bare_work_function_eV": 5.18}, "fit": "9 cells of Rh(100) on 2 of Ba₂NF(10-14), with [01-1] along [1-210], in 63.7 Å² and 127 atoms; the film is strained by −0.4% and −1.2% in the plane and +0.8% along its normal", "values": {"electron_barrier_eV": 0.55, "hole_barrier_eV": 1.29, "work_of_separation_J_per_m2": 2.01, "shortest_distance_across_A": 1.94, "interface_dipole_eV": 3.65}, "standard_errors": {}, "definitions": {"electron_barrier_eV": "The substrate's conduction edge less the Fermi level.", "hole_barrier_eV": "The Fermi level less the substrate's valence edge.", "work_of_separation_J_per_m2": "The energy to part the interface into two relaxed slabs, with the film still strained.", "shortest_distance_across_A": "The shortest distance between an atom of the substrate and one of the film.", "interface_dipole_eV": "How far joining raises the film's levels against the substrate's, from where a common vacuum level puts them."}, "search": ["the learned potential PET-MAD, with D3's dispersion, relaxed 32 placings, and has a work of separation of 2.11 J/m² for this one", "Ba₂NF ends, before relaxing and in one cell of its face, in Ba₂NF, Ba₂NF at 2.9 Å"], "other_endings": [], "bonding": "shortest distance across 1.94 Å (Rh–N, the film's atom first); contacts within 1.17 times their covalent radii and 0.7 Å of both atoms' shortest: Rh–N 4.7 per nm² at 1.94–1.98 Å, Rh–Ba 12.5 per nm² at 2.83–3.38 Å", "structure": {"cell_A": [[7.954, 0.0, 0.0], [0.0, 8.015, 0.0], [0.0, 0.0, 48.0]], "symbols": "Ba N F Ba Ba N F Ba Ba N F Ba Ba N F Ba Ba N F Ba Ba N F Ba Ba N F Ba Ba N F Ba Ba N F Ba Ba N F Ba Ba N F Ba Ba N F Ba Ba N F Ba Ba N F Ba Ba N F Ba Ba N F Ba Rh Rh Rh Rh Rh Rh Rh Rh Rh Rh Rh Rh Rh Rh Rh Rh Rh Rh Rh Rh Rh Rh Rh Rh Rh Rh Rh Rh Rh Rh Rh Rh Rh Rh Rh Rh Rh Rh Rh Rh Rh Rh Rh Rh Rh Rh Rh Rh Rh Rh Rh Rh Rh Rh Rh Rh Rh Rh Rh Rh Rh Rh Rh", "substrate_atoms": 64, "positions_from_the_learned_potential_A": [[0.0, 0.51, 6.98], [1.99, 2.2, 7.33], [2.0, 6.34, 7.17], [3.97, 4.15, 7.2], [1.98, 2.36, 9.87], [3.98, 4.27, 9.89], [3.98, 0.23, 9.77], [1.99, 6.12, 9.99], [0.0, 4.28, 12.69], [1.99, 6.17, 12.77], [1.99, 2.16, 12.77], [3.98, 0.04, 12.85], [1.99, 6.25, 15.51], [3.98, 0.12, 15.59], [3.98, 4.13, 15.59], [1.99, 2.01, 15.68], [0.0, 0.21, 18.34], [1.99, 2.1, 18.42], [1.99, 6.1, 18.42], [3.98, 3.98, 18.5], [1.99, 2.18, 21.16], [3.98, 4.07, 21.24], [3.98, 0.06, 21.24], [1.99, 5.96, 21.32], [0.0, 4.13, 23.95], [1.94, 6.11, 24.12], [2.01, 1.98, 24.2], [3.97, 7.84, 24.41], [2.0, 5.76, 27.07], [7.94, 7.83, 28.07], [7.95, 3.67, 26.5], [2.02, 1.87, 27.16], [3.98, 0.51, 6.98], [5.97, 2.2, 7.33], [5.98, 6.34, 7.17], [7.95, 4.15, 7.2], [5.96, 2.36, 9.87], [7.95, 4.27, 9.89], [0.01, 0.23, 9.77], [5.96, 6.12, 9.99], [3.98, 4.28, 12.69], [5.97, 6.17, 12.77], [5.97, 2.16, 12.77], [7.95, 0.04, 12.85], [5.97, 6.25, 15.51], [7.95, 0.12, 15.59], [7.95, 4.13, 15.59], [5.97, 2.01, 15.68], [3.98, 0.21, 18.34], [5.97, 2.1, 18.42], [5.97, 6.1, 18.42], [7.95, 3.98, 18.5], [5.97, 2.18, 21.16], [7.95, 4.07, 21.24], [7.95, 0.06, 21.24], [5.97, 5.96, 21.32], [3.98, 4.14, 23.93], [6.01, 6.11, 24.12], [5.96, 1.98, 24.2], [7.95, 7.84, 24.1], [5.94, 5.76, 27.07], [3.97, 7.81, 27.23], [3.98, 3.75, 26.53], [5.95, 1.87, 27.16], [1.3, 2.46, 41.02], [7.92, 3.8, 39.19], [6.59, 5.13, 37.29], [7.92, 3.8, 35.38], [6.58, 5.15, 33.48], [7.92, 3.81, 31.67], [6.61, 5.09, 29.82], [3.95, 2.46, 41.02], [2.62, 3.8, 39.19], [1.29, 5.13, 37.29], [2.62, 3.8, 35.38], [1.3, 5.16, 33.48], [2.64, 3.8, 31.63], [1.28, 5.09, 29.82], [6.6, 2.46, 41.02], [5.27, 3.8, 39.19], [3.94, 5.13, 37.29], [5.27, 3.8, 35.38], [3.94, 5.14, 33.5], [5.25, 3.8, 31.63], [3.95, 5.11, 29.74], [1.3, 7.8, 41.02], [7.92, 1.12, 39.19], [6.59, 2.46, 37.29], [7.92, 1.13, 35.38], [6.59, 2.44, 33.48], [7.92, 1.09, 31.6], [6.61, 2.5, 29.84], [3.95, 7.8, 41.02], [2.62, 1.12, 39.19], [1.29, 2.46, 37.29], [2.62, 1.13, 35.38], [1.3, 2.44, 33.48], [2.64, 1.07, 31.5], [1.28, 2.5, 29.84], [6.6, 7.8, 41.02], [5.27, 1.12, 39.19], [3.94, 2.46, 37.29], [5.27, 1.13, 35.38], [3.94, 2.45, 33.49], [5.25, 1.07, 31.5], [3.95, 2.48, 29.75], [1.3, 5.13, 41.02], [7.92, 6.47, 39.19], [6.59, 7.81, 37.29], [7.92, 6.47, 35.38], [6.58, 7.8, 33.47], [7.92, 6.5, 31.6], [6.64, 7.8, 29.56], [3.95, 5.13, 41.02], [2.62, 6.47, 39.19], [1.29, 7.81, 37.29], [2.62, 6.47, 35.38], [1.31, 7.8, 33.47], [2.64, 6.52, 31.49], [1.27, 7.8, 29.55], [6.6, 5.13, 41.02], [5.27, 6.47, 39.19], [3.94, 7.81, 37.29], [5.27, 6.47, 35.38], [3.94, 7.8, 33.45], [5.25, 6.52, 31.49], [3.96, 7.8, 29.12]], "relaxed_positions_A": [[0.0, 0.51, 6.98], [1.99, 2.2, 7.33], [2.0, 6.34, 7.17], [3.97, 4.15, 7.2], [1.98, 2.36, 9.87], [3.98, 4.27, 9.89], [3.98, 0.23, 9.77], [1.99, 6.12, 9.99], [0.0, 4.28, 12.69], [1.99, 6.17, 12.77], [1.99, 2.16, 12.77], [3.98, 0.04, 12.85], [1.99, 6.25, 15.51], [3.98, 0.12, 15.59], [3.98, 4.13, 15.59], [1.99, 2.01, 15.68], [0.0, 0.21, 18.34], [1.99, 2.1, 18.42], [1.99, 6.1, 18.42], [3.98, 3.98, 18.5], [1.99, 2.18, 21.16], [3.98, 4.07, 21.24], [3.98, 0.06, 21.24], [1.99, 5.96, 21.32], [-0.0, 4.14, 23.96], [1.93, 6.14, 24.06], [2.03, 2.0, 24.11], [3.97, 7.87, 24.4], [2.03, 5.78, 27.08], [7.93, 7.81, 28.1], [7.94, 3.6, 26.46], [2.04, 1.87, 27.16], [3.98, 0.51, 6.98], [5.97, 2.2, 7.33], [5.98, 6.34, 7.17], [7.95, 4.15, 7.2], [5.96, 2.36, 9.87], [7.95, 4.27, 9.89], [0.01, 0.23, 9.77], [5.96, 6.12, 9.99], [3.98, 4.28, 12.69], [5.97, 6.17, 12.77], [5.97, 2.16, 12.77], [7.95, 0.04, 12.85], [5.97, 6.25, 15.51], [7.95, 0.12, 15.59], [7.95, 4.13, 15.59], [5.97, 2.01, 15.68], [3.98, 0.21, 18.34], [5.97, 2.1, 18.42], [5.97, 6.1, 18.42], [7.95, 3.98, 18.5], [5.97, 2.18, 21.16], [7.95, 4.07, 21.24], [7.95, 0.06, 21.24], [5.97, 5.96, 21.32], [3.98, 4.15, 23.92], [6.02, 6.14, 24.06], [5.92, 2.0, 24.11], [7.95, 7.88, 24.11], [5.91, 5.78, 27.08], [3.96, 7.81, 27.26], [3.97, 3.73, 26.46], [5.9, 1.87, 27.16], [1.31, 2.46, 41.06], [7.93, 3.8, 39.23], [6.6, 5.14, 37.33], [7.93, 3.8, 35.42], [6.59, 5.16, 33.5], [7.93, 3.81, 31.67], [6.61, 5.1, 29.81], [3.96, 2.46, 41.06], [2.63, 3.8, 39.23], [1.3, 5.14, 37.33], [2.63, 3.8, 35.42], [1.31, 5.16, 33.5], [2.64, 3.8, 31.63], [1.29, 5.1, 29.81], [6.61, 2.46, 41.06], [5.28, 3.8, 39.23], [3.95, 5.14, 37.33], [5.28, 3.8, 35.42], [3.95, 5.15, 33.5], [5.27, 3.8, 31.63], [3.95, 5.12, 29.76], [1.31, 7.81, 41.06], [7.93, 1.13, 39.23], [6.6, 2.47, 37.33], [7.93, 1.13, 35.42], [6.59, 2.44, 33.5], [7.93, 1.12, 31.61], [6.61, 2.5, 29.82], [3.96, 7.81, 41.06], [2.63, 1.13, 39.23], [1.3, 2.47, 37.33], [2.63, 1.13, 35.42], [1.31, 2.44, 33.5], [2.63, 1.08, 31.52], [1.29, 2.5, 29.82], [6.61, 7.81, 41.06], [5.28, 1.13, 39.23], [3.95, 2.47, 37.33], [5.28, 1.13, 35.42], [3.95, 2.46, 33.5], [5.27, 1.08, 31.52], [3.95, 2.48, 29.77], [1.31, 5.13, 41.06], [7.93, 6.47, 39.23], [6.6, 7.81, 37.33], [7.93, 6.47, 35.42], [6.59, 7.81, 33.5], [7.93, 6.48, 31.61], [6.65, 7.81, 29.56], [3.96, 5.13, 41.06], [2.63, 6.47, 39.23], [1.3, 7.81, 37.33], [2.63, 6.47, 35.42], [1.32, 7.81, 33.5], [2.63, 6.52, 31.52], [1.27, 7.81, 29.56], [6.61, 5.13, 41.06], [5.28, 6.47, 39.23], [3.95, 7.81, 37.33], [5.28, 6.47, 35.42], [3.95, 7.81, 33.48], [5.27, 6.52, 31.52], [3.96, 7.81, 29.25]], "largest_force_eV_per_A": 0.021}, "notes_on_the_results": {"warnings": ["The joined cell has rearranged, moving an atom of N in Ba₂NF by 1.2 Å, and another search could end elsewhere."]}, "run_times": ["structure search with the learned potential PET-MAD and D3 (127 atoms): 139 s on 16 vCPUs (Intel Xeon).", "r²SCAN+rVV10 potentials and edges of a bulk crystal in our DFT code (4 atoms): 5 s on 16 vCPUs (AMD EPYC).", "HSE06 band edges of a bulk crystal in our DFT code (4 atoms): 5 s on 16 vCPUs (AMD EPYC).", "r²SCAN+rVV10 relaxation of a slab in our DFT code, 3 runs (63 to 127 atoms): 82 to 584 s each on 16 vCPUs (Intel Xeon).", "r²SCAN+rVV10 single point of a slab in our DFT code, 3 runs (63 to 127 atoms): 43 to 504 s each on 16 vCPUs (Intel Xeon)."]}